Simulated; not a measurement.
{"material": "R-3m RbDyS₂(0001) on R-3c Al₂O₃(0001)", "family": "junctions of semiconductors and insulators", "design": {"substrate": "Al2O3", "film": "RbDyS2", "fit": 1}, "method": "One abrupt interface between two stoichiometric slabs in vacuum, at 0 K, with the film strained to the substrate. Indices are on the axes of each space group's standard setting. Each crystal was relaxed beforehand in r²SCAN+rVV10 in VASP. The learned potential PET-MAD ranked its faces and endings, and with D3 chose the arrangement, and but for magnetic metals and some other magnets set the film's thinning and inner displacements and each slab's far face, which DFT holds as they are. r²SCAN+rVV10 in our DFT code (PAW, 480 eV, dipole correction) relaxed up to 6 Å on each side of the interface, and the same atoms of each slab alone, for up to three pairs of endings. The values are those of the pair with the highest work of separation less the cost of its two cuts, which is the potential's less what the bare slabs gain in DFT. Band edges are those of the unstrained bulk crystals in HSE06, plus any spin–orbit shift from r²SCAN in VASP, lined up by the atoms' potentials in each slab's middle, and followed to the interface along any field there.", "check_against_measurements": {"summary": "The valence offsets were compared with published measurements on 103 pairs, whatever face was measured, and the conduction offsets on 40, many of them derived from measured gaps. They were 0.91 and 0.93 eV off (root mean square). Half of the valence offsets were within 0.38 eV, but 19 missed by over 1 eV, and the worst by 3.9 eV. Sorted afterwards, those with a face that is said to be made neutral by a partly filled plane, or with a warning of a field, did no better than predicting no change, and those with a gap of over 6 eV were about 1.2 eV off. The work and the dipole are unchecked. About a fifth of the library was added after this comparison: most of its magnets, ordered alloys and semimetals, every crystal of over 24 atoms, and those with Pr, Nd or a noble gas.", "properties": {"valence offset": {"bar": "missed, with a mean error in a change of 0.92 eV, against a bar of 0.35 and 1.76 for predicting no change", "least_change_taken_as_resolved": "0.95 eV"}, "conduction offset": {"bar": "missed, with a mean error in a change of 0.70 eV, against a bar of 0.35 and 1.42 for predicting no change", "least_change_taken_as_resolved": "0.95 eV"}}}, "known_limit": "Where our DFT code holds a lanthanide's 4f shell in the core, it uses pslibrary's PAW files with an added f projector. That projector was set by agreement with VASP, so a repeat in VASP isn't wholly independent. Our DFT code often warns that a k-mesh, which is shifted off Γ, lacks the crystal's symmetry. For 107 bulk crystals with that warning, the HSE06 gaps were within 0.1 eV of VASP's. Its effect on the slabs is untested.", "warnings": ["The 4f electrons of Dy are held in the core, as for a trivalent atom, by pslibrary's PAW files with an added f projector that was set by agreement with VASP.", "Nothing tests how far the two crystals would react in time, or whether this interface could be grown. Other faces, endings or oxygen contents can give very different values."], "caution": "Some of these results are doubtful; see the notes after them.", "substrate": {"formula": "Al2O3", "space_group": "R-3c", "lattice_lengths_A": [4.749, 4.749, 12.952], "face": "(0001)", "cells_in_the_ending": 1, "outer_planes_before_relaxing": "Al, O₃ at 0.8 Å, Al at 1.7 Å, Al at 2.2 Å", "on_the_relaxed_bare_face": "each element's outermost atom lies at a depth of 0.0 Å for Al and 0.2 Å for O", "hse06_gap_eV": 8.2, "r2scan_rvv10_gap_without_spin_orbit_coupling_eV": 7.18, "spin_orbit_coupling_included": false, "bare_ionisation_energy_eV": 7.6, "bare_electron_affinity_eV": -0.59}, "film": {"formula": "RbDyS2", "space_group": "R-3m", "lattice_lengths_A": [4.041, 4.041, 22.827], "face": "(0001)", "cells_in_the_ending": 2, "outer_planes_before_relaxing": "Rb, S₂ at 2.3 Å", "on_the_relaxed_bare_face": "each element's outermost atom lies at a depth of 0.0 Å for Rb, 2.0 Å for S and 3.4 Å for Dy", "note": "The lattice lengths are the unstrained crystal's, and the bare levels the strained film's.", "hse06_gap_eV": 3.14, "r2scan_rvv10_gap_without_spin_orbit_coupling_eV": 2.6, "spin_orbit_coupling_included": true, "bare_ionisation_energy_eV": 2.29, "bare_electron_affinity_eV": -0.85}, "fit": "4 cells of RbDyS₂(0001) on 3 of Al₂O₃(0001), with [11-20] along [10-10], in 58.6 Å² and 168 atoms; the film is strained by +1.8% and +1.8% in the plane and −1.1% along its normal", "values": {"valence_offset_eV": 2.58, "conduction_offset_eV": -2.48, "work_of_separation_J_per_m2": 0.48, "shortest_distance_across_A": 2.48, "interface_dipole_eV": -2.74, "alignment": "straddling (type I), with the lower conduction edge in RbDyS₂ and the higher valence edge in RbDyS₂"}, "standard_errors": {}, "definitions": {"valence_offset_eV": "The film's valence edge less the substrate's.", "conduction_offset_eV": "The film's conduction edge less the substrate's.", "work_of_separation_J_per_m2": "The energy to part the interface into two relaxed slabs, with the film still strained.", "shortest_distance_across_A": "The shortest distance between an atom of the substrate and one of the film.", "interface_dipole_eV": "How far joining raises the film's levels against the substrate's, from where a common vacuum level puts them."}, "search": ["the learned potential PET-MAD, with D3's dispersion, relaxed 32 placings, and has a work of separation of 0.48 J/m² for this one", "Al₂O₃ ends, before relaxing and in one cell of its face, in Al, O₃ at 0.8 Å, Al at 1.7 Å, Al at 2.2 Å", "RbDyS₂(0001) is made neutral by a partly filled outer plane, and ends, before relaxing and in 2 cells of its face, in Rb, S₂ at 2.3 Å", "the potential has no spin, and was given Y in place of Dy"], "other_endings": [], "bonding": "shortest distance across 2.48 Å (S–Al, the film's atom first); contacts within 1.17 times their covalent radii and 0.7 Å of both atoms' shortest: S–Al 1.7 per nm² at 2.48 Å, Rb–O 11.9 per nm² at 2.58–3.22 Å, Rb–Al 3.4 per nm² at 3.32–3.33 Å", "structure": {"cell_A": [[0.0, 8.226, 0.0], [-7.124, -4.113, 0.0], [0.0, 0.0, 53.76]], "symbols": "Al O O O Al Al O O O Al Al O O O Al Al O O O Al Al O O O Al Al O O O Al Al O O O Al Al O O O Al Al O O O Al Al O O O Al Al O O O Al Al O O O Al Al O O O Al Al O O O Al Al O O O Al Al O O O Al Al O O O Al Al O O O Al Al O O O Al Al O O O Al Al O O O Al Al O O O Al Al O O O Al Al O O O Al Rb S S Dy Dy S S Rb Rb S S Dy Dy S S Rb Rb S S Dy Dy S S Rb Rb S S Dy Dy S S Rb Rb S S Dy Dy S S Rb Rb S S Dy Dy S S Rb", "substrate_atoms": 120, "positions_from_the_learned_potential_A": [[-4.75, 2.74, 7.2], [-3.95, 1.27, 7.4], [-3.87, 4.17, 7.4], [-1.68, 2.78, 7.4], [-2.37, 1.37, 8.28], [-7.12, 4.11, 8.54], [-3.11, 0.09, 9.54], [-0.9, 1.37, 9.55], [-3.11, 2.65, 9.54], [-4.75, 2.74, 10.42], [-2.37, 1.37, 10.88], [-4.02, 4.0, 11.72], [-6.2, 2.74, 11.72], [-4.02, 1.48, 11.72], [-2.37, 4.11, 12.56], [-4.75, 2.74, 13.04], [-3.1, 2.85, 13.88], [-5.67, 4.11, 13.88], [-0.73, 1.26, 13.88], [-2.37, 1.37, 14.72], [-4.75, 0.0, 15.2], [-1.65, 2.63, 16.04], [-3.83, 1.37, 16.04], [-1.65, 0.11, 16.04], [-4.75, 2.74, 16.88], [-2.37, 1.37, 17.36], [-5.48, 1.48, 18.2], [-3.29, 2.74, 18.2], [-5.48, 4.0, 18.2], [-2.39, 4.08, 19.05], [-4.75, 2.74, 19.52], [-4.01, 1.29, 20.38], [-3.85, 4.1, 20.38], [-1.66, 2.86, 20.36], [-2.37, 1.41, 21.4], [-4.79, -0.0, 21.69], [-3.16, 0.08, 22.44], [-0.83, 1.4, 22.51], [-3.08, 2.7, 22.6], [-4.76, 2.75, 22.82], [-7.12, -1.37, 7.2], [-6.32, -2.84, 7.4], [-6.25, 0.06, 7.4], [-4.05, -1.33, 7.4], [-4.75, 5.48, 8.28], [-2.37, 4.11, 8.54], [-5.49, 4.2, 9.54], [-3.27, 5.48, 9.55], [-5.49, -1.46, 9.54], [-7.12, -1.37, 10.42], [-4.75, -2.74, 10.88], [-6.4, -0.11, 11.72], [-1.45, 2.74, 11.72], [-6.4, -2.63, 11.72], [-4.75, -0.0, 12.56], [-7.12, -1.37, 13.04], [-5.48, -1.26, 13.88], [-0.92, 4.11, 13.88], [-3.1, 5.37, 13.88], [-4.75, 5.48, 14.72], [-7.12, 4.11, 15.2], [-4.02, -1.48, 16.04], [-6.2, -2.74, 16.04], [-4.02, 4.22, 16.04], [-0.0, 2.74, 16.88], [-4.75, 5.48, 17.36], [-0.73, 1.48, 18.2], [-5.67, -1.37, 18.2], [-0.73, 4.0, 18.2], [-4.77, 0.03, 19.06], [-7.12, -1.37, 19.55], [-6.39, -2.86, 20.37], [-6.19, 0.01, 20.37], [-3.92, -1.31, 20.43], [-4.78, 5.47, 21.45], [-7.12, -4.08, 21.69], [-5.56, 4.21, 22.58], [-3.23, 5.43, 22.47], [-5.47, -1.41, 22.54], [-7.07, -1.36, 23.25], [-2.37, -1.37, 7.2], [-1.57, 5.38, 7.4], [-1.5, 0.06, 7.4], [-6.43, 2.78, 7.4], [-7.12, 1.37, 8.28], [-4.75, -0.0, 8.54], [-0.74, 4.2, 9.54], [-5.65, 1.37, 9.55], [-0.74, 6.76, 9.54], [-2.37, 6.85, 10.42], [-0.0, 5.48, 10.88], [-1.65, -0.11, 11.72], [-3.83, -1.37, 11.72], [-1.65, 5.6, 11.72], [-0.0, 8.23, 12.56], [-2.37, 6.85, 13.04], [-0.73, 6.97, 13.88], [-3.29, -0.0, 13.88], [-5.48, 1.26, 13.88], [-0.0, 5.48, 14.72], [-2.37, 4.11, 15.2], [-6.4, 2.63, 16.04], [-1.45, 5.48, 16.04], [-6.4, 0.11, 16.04], [-2.37, 6.85, 16.88], [-7.12, 1.37, 17.36], [-3.1, 5.6, 18.2], [-0.92, 6.85, 18.2], [-3.1, -0.11, 18.2], [-7.09, 4.12, 19.06], [-2.37, 6.86, 19.38], [-1.65, 5.48, 20.43], [-1.53, -0.05, 20.42], [-6.39, 2.84, 20.39], [-7.1, 1.36, 21.44], [-2.36, 4.08, 21.66], [-0.76, 4.15, 22.51], [-5.62, 1.32, 22.58], [-0.76, 6.83, 22.5], [-2.39, -1.38, 21.88], [-1.79, 5.04, 46.56], [-6.58, 0.93, 44.5], [-2.99, 2.99, 44.53], [-4.22, 5.04, 43.1], [-0.61, 2.99, 43.05], [-1.84, 5.04, 41.62], [-5.36, -1.12, 41.62], [-3.0, 2.99, 39.32], [-6.56, 0.93, 39.32], [-0.63, 2.99, 37.0], [-4.19, 5.04, 37.0], [-5.38, 2.99, 35.56], [-1.82, 5.05, 35.56], [-3.0, 2.99, 34.11], [-6.57, 0.93, 34.11], [-4.19, 5.04, 31.8], [-0.63, 2.99, 31.8], [-1.76, 4.98, 29.5], [-5.42, 3.0, 29.55], [-6.5, 0.95, 28.01], [-3.17, 2.99, 28.17], [-4.11, 5.03, 26.72], [-0.13, 2.82, 25.73], [-1.82, 5.24, 24.73], [-1.79, 0.93, 46.56], [-6.58, -3.18, 44.5], [-2.99, -1.13, 44.53], [-4.22, 0.93, 43.1], [-0.61, 7.1, 43.05], [-1.84, 0.93, 41.62], [-5.36, 2.99, 41.62], [-3.0, -1.12, 39.32], [-6.56, -3.18, 39.32], [-0.63, 7.1, 37.0], [-4.19, 0.93, 37.0], [-5.38, -1.12, 35.56], [-1.82, 0.93, 35.56], [-3.0, -1.12, 34.11], [-6.57, -3.18, 34.11], [-4.19, 0.93, 31.8], [-0.63, 7.1, 31.8], [-1.74, 1.01, 29.45], [-5.44, -1.14, 29.48], [-6.51, -3.14, 27.87], [-3.01, -1.12, 28.15], [-4.2, 0.97, 26.74], [-0.6, 7.08, 26.8], [-2.05, 0.53, 24.72]], "relaxed_positions_A": [[-4.75, 2.74, 7.2], [-3.95, 1.27, 7.4], [-3.87, 4.17, 7.4], [-1.68, 2.78, 7.4], [-2.37, 1.37, 8.28], [-7.12, 4.11, 8.54], [-3.11, 0.09, 9.54], [-0.9, 1.37, 9.55], [-3.11, 2.65, 9.54], [-4.75, 2.74, 10.42], [-2.37, 1.37, 10.88], [-4.02, 4.0, 11.72], [-6.2, 2.74, 11.72], [-4.02, 1.48, 11.72], [-2.37, 4.11, 12.56], [-4.75, 2.74, 13.04], [-3.1, 2.85, 13.88], [-5.67, 4.11, 13.88], [-0.73, 1.26, 13.88], [-2.37, 1.37, 14.72], [-4.75, 0.0, 15.2], [-1.65, 2.63, 16.04], [-3.83, 1.37, 16.04], [-1.65, 0.11, 16.04], [-4.75, 2.74, 16.88], [-2.37, 1.37, 17.36], [-5.48, 1.48, 18.2], [-3.29, 2.74, 18.2], [-5.48, 4.0, 18.2], [-2.39, 4.08, 19.06], [-4.75, 2.74, 19.53], [-4.01, 1.28, 20.37], [-3.85, 4.1, 20.38], [-1.66, 2.85, 20.36], [-2.37, 1.41, 21.41], [-4.79, -0.0, 21.7], [-3.16, 0.08, 22.44], [-0.83, 1.39, 22.51], [-3.08, 2.7, 22.6], [-4.76, 2.75, 22.85], [-7.12, -1.37, 7.2], [-6.32, -2.84, 7.4], [-6.25, 0.06, 7.4], [-4.05, -1.33, 7.4], [-4.75, 5.48, 8.28], [-2.37, 4.11, 8.54], [-5.49, 4.2, 9.54], [-3.27, 5.48, 9.55], [-5.49, -1.46, 9.54], [-7.12, -1.37, 10.42], [-4.75, -2.74, 10.88], [-6.4, -0.11, 11.72], [-1.45, 2.74, 11.72], [-6.4, -2.63, 11.72], [-4.75, 0.0, 12.56], [-7.12, -1.37, 13.04], [-5.48, -1.26, 13.88], [-0.92, 4.11, 13.88], [-3.1, 5.37, 13.88], [-4.75, 5.48, 14.72], [-7.12, 4.11, 15.2], [-4.02, -1.48, 16.04], [-6.2, -2.74, 16.04], [-4.02, 4.22, 16.04], [0.0, 2.74, 16.88], [-4.75, 5.48, 17.36], [-0.73, 1.48, 18.2], [-5.67, -1.37, 18.2], [-0.73, 4.0, 18.2], [-4.76, 0.03, 19.07], [-7.12, -1.37, 19.55], [-6.39, -2.87, 20.37], [-6.19, 0.01, 20.37], [-3.92, -1.31, 20.43], [-4.78, 5.46, 21.45], [-7.12, -4.08, 21.7], [-5.56, 4.2, 22.58], [-3.23, 5.43, 22.47], [-5.49, -1.42, 22.52], [-7.07, -1.36, 23.26], [-2.37, -1.37, 7.2], [-1.57, 5.38, 7.4], [-1.5, 0.06, 7.4], [-6.43, 2.78, 7.4], [-7.12, 1.37, 8.28], [-4.75, -0.0, 8.54], [-0.74, 4.2, 9.54], [-5.65, 1.37, 9.55], [-0.74, 6.76, 9.54], [-2.37, 6.85, 10.42], [-0.0, 5.48, 10.88], [-1.65, -0.11, 11.72], [-3.83, -1.37, 11.72], [-1.65, 5.6, 11.72], [0.0, 8.23, 12.56], [-2.37, 6.85, 13.04], [-0.73, 6.97, 13.88], [-3.29, 0.0, 13.88], [-5.48, 1.26, 13.88], [0.0, 5.48, 14.72], [-2.37, 4.11, 15.2], [-6.4, 2.63, 16.04], [-1.45, 5.48, 16.04], [-6.4, 0.11, 16.04], [-2.37, 6.85, 16.88], [-7.12, 1.37, 17.36], [-3.1, 5.6, 18.2], [-0.92, 6.85, 18.2], [-3.1, -0.11, 18.2], [-7.09, 4.11, 19.07], [-2.37, 6.85, 19.38], [-1.65, 5.48, 20.43], [-1.53, -0.05, 20.42], [-6.39, 2.84, 20.39], [-7.1, 1.36, 21.44], [-2.35, 4.08, 21.67], [-0.76, 4.14, 22.51], [-5.62, 1.32, 22.58], [-0.75, 6.82, 22.5], [-2.39, -1.38, 21.89], [-1.78, 5.06, 46.58], [-6.56, 0.95, 44.53], [-2.98, 3.0, 44.56], [-4.2, 5.06, 43.12], [-0.6, 3.0, 43.08], [-1.82, 5.06, 41.64], [-5.35, -1.11, 41.64], [-2.99, 3.0, 39.35], [-6.55, 0.95, 39.35], [-0.62, 3.0, 37.03], [-4.18, 5.06, 37.03], [-5.36, 3.0, 35.58], [-1.8, 5.06, 35.58], [-2.99, 3.0, 34.14], [-6.55, 0.95, 34.14], [-4.18, 5.06, 31.82], [-0.62, 3.0, 31.82], [-1.75, 4.99, 29.51], [-5.41, 3.02, 29.54], [-6.48, 0.98, 28.06], [-3.16, 3.0, 28.18], [-4.1, 5.04, 26.75], [-0.11, 2.81, 25.73], [-1.82, 5.24, 24.74], [-1.78, 0.94, 46.58], [-6.56, -3.17, 44.53], [-2.98, -1.11, 44.56], [-4.2, 0.94, 43.12], [-0.6, 7.11, 43.08], [-1.82, 0.95, 41.64], [-5.35, 3.0, 41.64], [-2.99, -1.11, 39.35], [-6.55, -3.16, 39.35], [-0.62, 7.12, 37.03], [-4.18, 0.95, 37.03], [-5.36, -1.11, 35.58], [-1.8, 0.95, 35.58], [-2.99, -1.11, 34.14], [-6.55, -3.16, 34.14], [-4.18, 0.95, 31.82], [-0.62, 7.12, 31.82], [-1.73, 1.03, 29.46], [-5.42, -1.13, 29.49], [-6.5, -3.12, 27.87], [-2.99, -1.11, 28.16], [-4.18, 0.98, 26.78], [-0.58, 7.09, 26.82], [-2.06, 0.52, 24.74]], "largest_force_eV_per_A": 0.035}, "notes_on_the_results": {"warnings": ["RbDyS₂'s bare levels, and so the dipole, are those of its partly filled plane, and may be far from a real surface's. So may the line-up, where the crystals hardly bond.", "The joined cell has rearranged, moving an atom of Al in Al₂O₃ by 1.5 Å, and another search could end elsewhere."]}, "run_times": ["structure search with the learned potential PET-MAD and D3 (168 atoms): 663 s on 16 vCPUs (AMD EPYC).", "r²SCAN+rVV10 potentials and edges of a bulk crystal in our DFT code, 2 runs (4 to 10 atoms): 4 to 8 s each on 16 vCPUs (AMD EPYC).", "HSE06 band edges of a bulk crystal in our DFT code (10 atoms): 20 s on 16 vCPUs (Intel Xeon).", "HSE06 band edges of a bulk crystal in our DFT code (4 atoms): 16 s on 16 vCPUs (AMD EPYC).", "r²SCAN+rVV10 relaxation of a slab in our DFT code, 3 runs (48 to 168 atoms): 29 to 552 s each on 16 vCPUs (AMD EPYC, Intel Xeon).", "r²SCAN+rVV10 single point of a slab in our DFT code, 3 runs (48 to 168 atoms): 34 to 337 s each on 16 vCPUs (AMD EPYC)."]}